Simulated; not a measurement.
{"material": "I-43m Pd₁₆S₇(110) on F-43m GaSb(110)", "family": "metals on semiconductors and insulators", "design": {"substrate": "GaSb", "film": "Pd16S7", "fit": 1}, "method": "One abrupt interface between two stoichiometric slabs in vacuum, at 0 K, with the film strained to the substrate. Indices are on the axes of each space group's standard setting. Each crystal was relaxed beforehand in r²SCAN+rVV10 in VASP. The learned potential PET-MAD ranked its faces and endings, and with D3 chose the arrangement, and but for magnetic metals and some other magnets set the film's thinning and inner displacements and each slab's far face, which DFT holds as they are. r²SCAN+rVV10 in our DFT code (PAW, 480 eV, dipole correction) relaxed up to 6 Å on each side of the interface, and the same atoms of each slab alone, for up to three pairs of endings. The values are those of the pair with the highest work of separation less the cost of its two cuts, which is the potential's less what the bare slabs gain in DFT. Band edges are those of the unstrained bulk crystals in HSE06, plus any spin–orbit shift from r²SCAN in VASP, lined up by the atoms' potentials in each slab's middle, and followed to the interface along any field there.", "check_against_measurements": {"summary": "The barriers were compared with published measurements on 249 pairs, whatever face was measured and with a pair's two barriers related by its measured gap, and were 0.45 eV off for electrons and 0.53 for holes (root mean square), with the largest misses on wide gaps. Their differences between two substrates under one metal beat predicting none, though for electrons only narrowly without the gaps of over 5 eV, but those between two metals on one substrate didn't: they were 0.44 eV off against 0.38, though 70% of those measured at 0.2 eV or more had the right sign. The works were compared with those of 62 pairs, mostly from liquid drops on ceramics or glass and then raised by 28% (the median by which the solid metals' calculated surface energies exceed their liquids' measured surface tensions), and were 0.76 J/m² too high on average, most of all on nitrides, SiC and diamond, and their differences were worse than predicting none (1.04 against 0.54 J/m²). The dipole is unchecked. Where two metals' barriers were calculated to differ by 0.65 eV or more, the measured difference was typically a third of that, so a ranking of metals is the calculation's, and may not hold in real contacts. The 25 electron barriers that were calculated at 0.6 eV or less, with 1.5 eV or more for holes, were 0.5 eV too low on average. About a fifth of the library was added after this comparison: most of its magnets, ordered alloys and semimetals, every crystal of over 24 atoms, and those with Pr, Nd or a noble gas. Eleven electron barriers with those metals, seven of them Cr's, were then 0.77 eV off, or 0.43 without Cr on BN, which was 2.2 eV too low. Three more were stopped unfinished.", "properties": {"electron barrier": {"bar": "missed, with an error in a change of substrate of 0.63 eV, against a bar of 0.40 and 1.31 for predicting no change", "least_change_taken_as_resolved": "0.65 eV"}, "hole barrier": {"bar": "missed, with an error in a change of substrate of 0.80 eV, against a bar of 0.40 and 1.71 for predicting no change", "least_change_taken_as_resolved": "0.8 eV"}}, "failed": {"a barrier's change between two metals on one substrate": "an error of 0.44 eV, against a bar of 0.40 and 0.38 for predicting no change", "work of separation": "an error in a change of 1.04 J/m², against a bar of 0.45 and 0.54 for predicting no change"}}, "known_limit": "Against measurements of liquid metals on crystals with a gap, this method's works of separation did worse than predicting no change. They are those of ideal, clean faces, and can be many times the measured ones, above all on diamond, SiC and nitrides. Our DFT code often warns that a k-mesh, which is shifted off Γ, lacks the crystal's symmetry. For 107 bulk crystals with that warning, the HSE06 gaps were within 0.1 eV of VASP's. Its effect on the slabs is untested.", "warnings": ["Nothing tests how far the two crystals would react in time, or whether this interface could be grown. Other faces, endings or oxygen contents can give very different values."], "caution": "Some of these results are doubtful; see the notes after them.", "substrate": {"formula": "GaSb", "space_group": "F-43m", "lattice_lengths_A": [6.11, 6.11, 6.11], "face": "(110)", "cells_in_the_ending": 1, "outer_planes_before_relaxing": "GaSb, GaSb at 2.2 Å", "on_the_relaxed_bare_face": "each element's outermost atom lies at a depth of 0.0 Å for Sb and 0.8 Å for Ga", "hse06_gap_eV": 0.61, "r2scan_rvv10_gap_without_spin_orbit_coupling_eV": 0.49, "spin_orbit_coupling_included": true, "bare_ionisation_energy_eV": 4.57, "bare_electron_affinity_eV": 3.95}, "film": {"formula": "Pd16S7", "space_group": "I-43m", "lattice_lengths_A": [8.956, 8.956, 8.956], "face": "(110)", "cells_in_the_ending": 1, "outer_planes_before_relaxing": "Pd₃, PdS at 0.6 Å, Pd₂ at 1.1 Å, S₂ at 1.7 Å", "on_the_relaxed_bare_face": "each element's outermost atom lies at a depth of 0.0 Å for Pd and 0.3 Å for S", "note": "The lattice lengths are the unstrained crystal's, and the bare levels the strained film's.", "bare_work_function_eV": 4.92}, "fit": "1 cell of Pd₁₆S₇(110) on 2 of GaSb(110), with [1-11] along [1-1-2], in 52.8 Å² and 90 atoms; the film is strained by −3.5% and −3.5% in the plane and +4.4% along its normal", "values": {"electron_barrier_eV": 0.47, "hole_barrier_eV": 0.15, "work_of_separation_J_per_m2": 2.06, "shortest_distance_across_A": 2.4, "interface_dipole_eV": 0.5}, "standard_errors": {}, "definitions": {"electron_barrier_eV": "The substrate's conduction edge less the Fermi level.", "hole_barrier_eV": "The Fermi level less the substrate's valence edge.", "work_of_separation_J_per_m2": "The energy to part the interface into two relaxed slabs, with the film still strained.", "shortest_distance_across_A": "The shortest distance between an atom of the substrate and one of the film.", "interface_dipole_eV": "How far joining raises the film's levels against the substrate's, from where a common vacuum level puts them."}, "search": ["the learned potential PET-MAD, with D3's dispersion, relaxed 32 placings of 2 pairs of endings, and has a work of separation of 2.04 J/m² for this one", "GaSb ends, before relaxing and in one cell of its face, in GaSb, GaSb at 2.2 Å", "Pd₁₆S₇ ends, before relaxing and in one cell of its face, in Pd₃, PdS at 0.6 Å, Pd₂ at 1.1 Å, S₂ at 1.7 Å"], "other_endings": ["in the same DFT with Pd₁₆S₇ ending in Pd₄S₃, Pd₃ at 1.5 Å, PdS at 2.1 Å, Pd₂ at 2.6 Å, which ranks 0.78 J/m² behind: electron barrier 0.38 eV, hole barrier 0.24 eV, dipole +1.08 eV and work of separation 1.29 J/m², with a bare work function of 5.41 eV for Pd₁₆S₇ and S–Ga nearest across (its joined cell's furthest atom, of S, moved 0.28 Å)"], "bonding": "shortest distance across 2.40 Å (Pd–Ga, the film's atom first); contacts within 1.17 times their covalent radii and 0.7 Å of both atoms' shortest: Pd–Ga 9.5 per nm² at 2.40–2.56 Å, S–Ga 1.9 per nm² at 2.51 Å, Pd–Sb 11.4 per nm² at 2.57–2.73 Å", "structure": {"cell_A": [[4.32, 6.11, 0.0], [-4.32, 6.11, 0.0], [0.0, 0.0, 50.4]], "symbols": "Ga Sb Ga Sb Ga Sb Ga Sb Ga Sb Ga Sb Ga Sb Ga Sb Ga Sb Ga Sb Ga Sb Ga Sb Ga Sb Ga Sb Ga Sb Ga Sb Ga Sb Ga Sb Ga Sb Ga Sb Ga Sb Ga Sb Pd Pd Pd Pd S S S Pd Pd Pd S Pd Pd Pd S S Pd Pd Pd S Pd Pd Pd Pd Pd Pd Pd S S S Pd Pd Pd S Pd Pd Pd S S Pd Pd Pd S Pd Pd Pd", "substrate_atoms": 44, "positions_from_the_learned_potential_A": [[-0.01, 6.57, 8.34], [-2.17, 7.85, 7.56], [-2.16, 9.14, 9.89], [0.0, 10.68, 10.02], [0.0, 0.01, 12.16], [-2.16, 7.66, 12.13], [2.16, 3.05, 14.31], [-0.0, 4.58, 14.31], [0.0, 0.0, 16.47], [-2.16, 7.64, 16.47], [2.16, 3.05, 18.63], [-0.0, 4.58, 18.63], [0.0, 0.0, 20.79], [-2.16, 7.64, 20.79], [2.16, 3.05, 22.95], [-0.0, 4.58, 22.95], [4.31, 6.12, 25.08], [-2.17, 7.6, 25.06], [2.1, 3.05, 27.14], [0.01, 4.65, 27.34], [-0.36, 11.22, 29.66], [-2.18, 8.07, 29.54], [-0.01, 0.46, 8.34], [2.15, 7.85, 7.56], [2.16, 9.14, 9.89], [0.0, 4.57, 10.02], [0.0, 6.12, 12.16], [2.16, 7.66, 12.13], [-2.16, 3.05, 14.31], [-0.0, 10.69, 14.31], [0.0, 6.11, 16.47], [2.16, 7.64, 16.47], [2.16, 9.16, 18.63], [-0.0, 10.69, 18.63], [0.0, 6.11, 20.79], [2.16, 7.64, 20.79], [-2.16, 3.05, 22.95], [-0.0, 10.69, 22.95], [0.02, 6.12, 25.13], [2.18, 7.65, 25.14], [-2.11, 3.07, 27.31], [-0.01, 10.6, 27.17], [0.67, 5.69, 29.73], [2.33, 7.87, 29.64], [0.4, 5.72, 42.52], [0.39, 2.92, 42.52], [-2.18, 6.43, 42.6], [2.13, 8.31, 42.62], [-2.94, 4.32, 42.75], [-1.66, 8.65, 42.84], [2.67, 6.09, 42.84], [2.41, 4.31, 41.16], [-0.2, 0.67, 41.19], [-0.21, 7.96, 41.19], [0.09, 4.33, 40.64], [0.69, 10.43, 40.55], [-1.5, 5.84, 39.94], [-1.49, 2.8, 39.97], [1.22, 7.4, 39.5], [-3.11, 7.35, 39.48], [-1.54, 8.88, 38.9], [2.78, 5.86, 38.91], [0.63, 4.32, 38.35], [0.02, 10.43, 38.25], [-0.16, 1.79, 37.78], [-0.12, 6.86, 37.77], [-1.98, 4.29, 37.72], [-3.97, 5.75, 36.15], [0.32, 9.02, 36.15], [2.07, 6.39, 36.13], [-2.27, 8.32, 36.15], [1.28, 4.31, 36.15], [-1.65, 2.47, 36.16], [-1.6, 6.16, 36.16], [-1.95, 4.25, 34.45], [-0.14, 6.83, 34.53], [-0.21, 1.81, 34.53], [0.09, 10.46, 34.17], [0.67, 4.33, 33.96], [2.91, 5.81, 33.26], [-1.42, 8.93, 33.43], [-3.04, 7.45, 32.93], [1.25, 7.27, 32.81], [-1.59, 2.73, 32.17], [-1.58, 5.89, 32.31], [0.55, 10.41, 31.8], [-0.04, 4.32, 31.7], [-0.07, 7.76, 30.96], [0.16, 0.97, 30.95], [2.22, 4.11, 31.05]], "relaxed_positions_A": [[-0.01, 6.57, 8.34], [-2.17, 7.85, 7.56], [-2.16, 9.14, 9.89], [0.0, 10.68, 10.02], [0.0, 0.01, 12.16], [-2.16, 7.66, 12.13], [2.16, 3.05, 14.31], [0.0, 4.58, 14.31], [0.0, 0.0, 16.47], [-2.16, 7.64, 16.47], [2.16, 3.05, 18.63], [0.0, 4.58, 18.63], [0.0, 0.0, 20.79], [-2.16, 7.64, 20.79], [2.16, 3.05, 22.95], [0.0, 4.58, 22.95], [4.31, 6.1, 25.08], [-2.17, 7.59, 25.04], [2.08, 3.02, 27.13], [-0.01, 4.63, 27.32], [-0.36, 11.21, 29.64], [-2.19, 8.1, 29.55], [-0.01, 0.46, 8.34], [2.15, 7.85, 7.56], [2.16, 9.14, 9.89], [0.0, 4.57, 10.02], [0.0, 6.12, 12.16], [2.16, 7.66, 12.13], [-2.16, 3.05, 14.31], [0.0, 10.69, 14.31], [0.0, 6.11, 16.47], [2.16, 7.64, 16.47], [2.16, 9.16, 18.63], [0.0, 10.69, 18.63], [0.0, 6.11, 20.79], [2.16, 7.64, 20.79], [-2.16, 3.05, 22.95], [0.0, 10.69, 22.95], [0.01, 6.11, 25.13], [2.18, 7.63, 25.12], [-2.12, 3.03, 27.29], [-0.02, 10.57, 27.14], [0.67, 5.68, 29.71], [2.31, 7.86, 29.63], [0.4, 5.75, 42.53], [0.39, 2.94, 42.53], [-2.18, 6.45, 42.61], [2.13, 8.33, 42.62], [-2.95, 4.34, 42.75], [-1.67, 8.67, 42.85], [2.67, 6.11, 42.85], [2.4, 4.34, 41.17], [-0.2, 0.69, 41.19], [-0.21, 7.98, 41.19], [0.08, 4.36, 40.65], [0.69, 10.45, 40.56], [-1.5, 5.87, 39.95], [-1.49, 2.82, 39.98], [1.22, 7.42, 39.5], [-3.11, 7.38, 39.49], [-1.54, 8.91, 38.91], [2.78, 5.88, 38.92], [0.62, 4.35, 38.36], [0.02, 10.46, 38.25], [-0.16, 1.82, 37.78], [-0.12, 6.89, 37.78], [-1.98, 4.32, 37.73], [-3.94, 5.75, 36.13], [0.35, 9.04, 36.13], [2.08, 6.41, 36.15], [-2.26, 8.33, 36.16], [1.3, 4.32, 36.17], [-1.64, 2.48, 36.17], [-1.57, 6.17, 36.15], [-1.99, 4.25, 34.44], [-0.12, 6.85, 34.53], [-0.19, 1.84, 34.53], [0.04, 10.48, 34.18], [0.68, 4.36, 33.97], [2.89, 5.85, 33.28], [-1.43, 8.94, 33.42], [-3.06, 7.46, 32.91], [1.26, 7.33, 32.81], [-1.57, 2.76, 32.12], [-1.57, 5.91, 32.32], [0.56, 10.41, 31.8], [-0.02, 4.36, 31.73], [-0.07, 7.74, 30.96], [0.15, 0.95, 30.92], [2.22, 4.15, 31.05]], "largest_force_eV_per_A": 0.017}, "notes_on_the_results": {"warnings": ["The crystals have begun to react or mix, and the values include that. These atoms have lost at least half of their shortest bonds to their own crystal, and are bonded to the other: 1 Sb of GaSb (from Ga to Pd)."]}, "run_times": ["structure search with the learned potential PET-MAD and D3 (90 atoms): 197 s on 16 vCPUs (Intel Xeon).", "r²SCAN+rVV10 potentials and edges of a bulk crystal in our DFT code (2 atoms): 4 s on 16 vCPUs (AMD EPYC).", "HSE06 band edges of a bulk crystal in our DFT code (2 atoms): 8 s on 16 vCPUs (AMD EPYC).", "r²SCAN+rVV10 relaxation of a slab in our DFT code, 5 runs (44 to 90 atoms): 46 to 230 s each on 16 vCPUs (AMD EPYC, Intel Xeon).", "r²SCAN+rVV10 single point of a slab in our DFT code, 5 runs (44 to 90 atoms): 54 to 385 s each on 16 vCPUs (AMD EPYC, Intel Xeon)."]}